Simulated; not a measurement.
{"property": "nucleation of a metal on a surface: a small cluster, flat against heaped", "metal": "Nb", "atoms": 2, "substrate": "bare TiN(111), ending in Ti", "series": ["Nb clusters on bare TiN(111), ending in Ti, by the number of atoms", "Clusters of 2 atoms on bare TiN(111), ending in Ti, by the metal", "Clusters of 2 Nb atoms, by the substrate"], "slab": "The slab was cut from the bulk crystal, with 7 atomic layers, of which 4 are Ti. The lowest 3 are held at the bulk's places. A held layer of O covers its back. Its cell has 96 atoms. This slab's lowest state is magnetic in r²SCAN+rVV10, and more weakly so in RPBE, which wasn't checked against a measurement.", "method": "Plane-wave PAW DFT, with a dipole correction, a 3×3 k-mesh and 0.15 eV of Gaussian smearing, from which the energies are extrapolated to none. PBEsol (cutoff 510 eV) chose the structures. r²SCAN+rVV10 (570 eV) and RPBE (510 eV) relaxed those again wherever they give a value, with no wider search. All are on r²SCAN+rVV10's lattice. In the DFT code each final energy had a search for lower electronic states with collinear spins, which doesn't try every magnetic order. There is no spin–orbit, zero-point or thermal term, and no vibrations were calculated. The free atom is in each method's lowest state, which needn't be the real atom's.", "search": "The learned potentials PET-MAD-S v1.6.0 and PET-OMat-S v1.0.0 (with D3) and a third one relaxed 350 random, grown and altered starts, and any that split or came within 4.3 Å of its periodic image was dropped. PBEsol at 450 eV on a 2×2 k-mesh shifted off Γ began to relax 8 of their low structures, and went on with 1, of which 1 had the full settings. A potential also chose some of the relaxations' steps, but every structure here ends on DFT's own forces (at most 0.06 eV/Å, or 0.08 in the other relaxed methods).", "definitions": "A cluster is heaped if an atom sits on top of others, or stands over 1.2 Å above one and clearly further from the slab, so an upright one counts. Any other is called flat, and can be tilted, puckered or even three-dimensional. Either may be a saddle. One under which a bond of the slab has parted counts apart, as reacted. Reactions, alloying and defects weren't searched for. But for their difference, the energies are of the lower of flat and heaped, and a positive binding is a gain.", "known_errors": "This method missed our own marks against measurements. In r²SCAN+rVV10, dimers' binding on metals had a median error of 47% (0.09 eV; always guessing the measured median gives 34%), too strong in 6 of 14, with the right sign in 10 of 11 changes over 0.1 eV. Lone atoms' binding, nearly all on metals, had a median error of 26% (0.53 eV; always guessing the measured median gives 15%), too strong in 21 of 26, with the right sign in 48 of 62 changes over 0.1 eV. Whether the flat cluster of six is the lower gave the observed wetting in 50 of 59 pairs, and wrongly said 'wets' in 9 and 'does not wet' in 0, while guessing that metals alone are wetted gets 50. No nitride, silica or passivated face was among these. A search of twice the effort from another seed, on 25 random pairs of this sort, ended over 0.1 eV lower for 8 of 129 structures and as much higher for 1 (by at most 1.2 eV, or 11% of that one's binding against free atoms). It found 6 forms that the first hadn't, and missed 3. With a denser mesh (and a metal one layer thicker) or a wider sheet, the binding per atom of 12 clusters of four against free atoms moved by at most 0.09 eV (2%). Heaped less flat moved by at most 0.11 eV (10% of its mean size), but for one case whose new search missed the lowest heap, by 2.0 eV.", "doubts": ["Some of these results are doubtful; see the notes after them."], "energies_eV": {"binding per atom, against lone adatoms": {"PBEsol": 0.8, "r²SCAN+rVV10": 0.38, "RPBE": 0.57}, "binding of the last atom, against a lone adatom": {"PBEsol": 1.59, "r²SCAN+rVV10": 0.75, "RPBE": 1.14}, "energy per atom over the bulk metal": {"PBEsol": 1.0, "r²SCAN+rVV10": 0.99, "RPBE": 0.8}, "binding per atom, against free atoms": {"PBEsol": 6.71, "r²SCAN+rVV10": 5.78, "RPBE": 5.58}}, "agreement_on_the_sign": {"binding per atom, against lone adatoms": "all 3 methods agree"}, "forms_not_found": {"heaped": "The potentials' search gave no heaped structure, so DFT tried none."}, "structures_in_PBEsol": {"surface_cell_ang": [[10.35, 0.0], [-5.17, 8.96]], "flat": {"shape": "a line", "raised_atoms": 0, "distances_between_neighbours_ang": [2.27], "each_atom's_nearest_in_the_slab_ang": ["Ti 2.53, Ti 2.83, Ti 2.84", "Ti 2.61, Ti 2.75, Ti 2.75"], "heights_over_the_clean_slab's_highest_atom_but_H_ang": [2.12, 2.12], "largest_move_of_a_slab_atom_but_H_ang": 0.1, "bader_charge_e": -0.9, "atoms'_Hirshfeld_moments_muB": [0.0, 0.0], "moment_of_the_cell_muB": 2.6, "work_function_eV": 3.8, "binding_within_the_cluster_lifted_off_and_frozen_eV": 4.71, "binding_of_that_frozen_cluster_to_the_slab_eV": 8.71, "distance_to_its_periodic_image_ang": 8.1, "atoms_from_its_middle_ang": ["Nb 1.14 0.00 0.00", "Nb -1.14 0.00 0.00"], "nearest_slab_atoms_ang": ["Ti 2.45 0.00 -2.16", "Ti -2.63 0.00 -2.14", "Ti -0.10 1.42 -2.12", "Ti -0.10 -1.43 -2.12", "N 0.76 0.00 -3.30"]}}, "lone_adatom": {"binding_against_the_free_atom_eV": {"PBEsol": 5.91, "r²SCAN+rVV10": 5.4, "RPBE": 5.01}, "in_PBEsol": {"each_atom's_nearest_in_the_slab_ang": ["Ti 2.60, Ti 2.61, Ti 2.62"], "heights_over_the_clean_slab's_highest_atom_but_H_ang": [2.0], "largest_move_of_a_slab_atom_but_H_ang": 0.07, "bader_charge_e": -0.49, "atoms'_Hirshfeld_moments_muB": [1.7], "moment_of_the_cell_muB": -2.1, "work_function_eV": 4.08}}, "free_atom's_unpaired_electrons": {"PBEsol": 5.0, "r²SCAN+rVV10": 5.0, "RPBE": 5.0}, "bulk_metal_cohesive_energy_eV": {"PBEsol": 7.7, "r²SCAN+rVV10": 6.76, "RPBE": 6.39}, "clean_slab_in_PBEsol": {"work_function_eV": 4.6}, "notes_on_the_results": {"doubts": ["Under the lone adatom, the slab's own moment changed by -3 μB in PBEsol.", "Under the flat cluster, the slab's own moment changed by -4 μB in PBEsol.", "The program questioned the state or energy of the lone adatom in r²SCAN+rVV10 (unconfirmed_state), the lone adatom in RPBE (unconfirmed_state), the flat cluster in PBEsol (unconfirmed_state), the flat cluster in r²SCAN+rVV10 (unconfirmed_state), the flat cluster in RPBE (unconfirmed_state) and the free atom in PBEsol (fractionally_occupied_shell).", "The clean slab is magnetic in PBEsol, r²SCAN+rVV10 and RPBE, which may be an artefact, and the energies there include whatever of that magnetism the metal quenches."]}, "run_times": ["relaxations with a learned potential, and not DFT, 5 runs (97 to 98 atoms): 1 to 11 s each on one shared H100.", "search for a cluster's structures on the learned potential PET-MAD-S v1.6.0, 2 runs (97 to 98 atoms): 161 to 260 s each on 8 vCPUs (AMD EPYC, Intel Xeon).", "search for a cluster's structures on the learned potential PET-OMat-S v1.0.0, 2 runs (97 to 98 atoms): 179 to 559 s each on 8 vCPUs (AMD EPYC).", "PBEsol points of a first look at a cluster, in the DFT code, 3 runs (97 to 98 atoms): 222 to 382 s each on 16 vCPUs (AMD EPYC 9755, Intel Xeon).", "PBEsol points of a first look at a cluster (first steps chosen on PET-MAD-S v1.6.0, corrected to them), in the DFT code, 4 runs (97 to 98 atoms): 211 to 399 s each on 16 vCPUs (AMD EPYC 9755, Intel Xeon).", "PBEsol points of a first look at a cluster (first steps chosen on PET-OMat-S v1.0.0, corrected to them), in the DFT code, 9 runs (97 to 98 atoms): 153 to 318 s each on 16 vCPUs (AMD EPYC, Intel Xeon).", "PBEsol points that relax a cluster (first steps chosen on PET-MAD-S v1.6.0, corrected to them), in the DFT code, 2 runs (97 to 98 atoms): 162 to 216 s each on 16 vCPUs (AMD EPYC, Intel Xeon).", "PBEsol points that relax a cluster, with the search for lower states (first steps chosen on PET-MAD-S v1.6.0, corrected to them), in the DFT code (98 atoms): 1,285 s on 32 vCPUs (AMD EPYC).", "r²SCAN+rVV10 points that relax a cluster, with the search for lower states (first steps chosen on PET-MAD-S v1.6.0, corrected to them), in the DFT code (98 atoms): 1,198 s on 32 vCPUs (AMD EPYC).", "RPBE points that relax a cluster, with the search for lower states (first steps chosen on PET-MAD-S v1.6.0, corrected to them), in the DFT code (98 atoms): 1,781 s on 32 vCPUs (AMD EPYC).", "PBEsol single points of a cluster lifted off its slab, with the search for lower states, in the DFT code (2 atoms): 14 s on 8 vCPUs (AMD EPYC 9755).", "r²SCAN+rVV10 relaxation of a clean slab (96 atoms): 1,530 s on 16 vCPUs (AMD EPYC).", "PBEsol relaxation of a clean slab, 2 runs (96 atoms): 63 to 603 s each on 16 vCPUs (AMD EPYC).", "test of whether clusters break a slab's bonds, on the learned potential PET-MAD-S v1.6.0 (100 atoms): 162 s on 4 vCPUs (AMD EPYC).", "test of whether clusters break a slab's bonds, on the learned potential PET-OMat-S v1.0.0 (100 atoms): 162 s on 4 vCPUs (AMD EPYC).", "drawing of a cluster's random starts, 14 runs (97 to 102 atoms): 2 to 6 s each on 4 vCPUs (AMD EPYC, Intel Xeon).", "PBEsol points that relax a cluster (first steps chosen on PET-OMat-S v1.0.0, corrected to them), in the DFT code (97 atoms): 129 s on 16 vCPUs (AMD EPYC).", "PBEsol points that relax a cluster, with the search for lower states (first steps chosen on PET-OMat-S v1.0.0, corrected to them), in the DFT code (97 atoms): 316 s on 32 vCPUs (AMD EPYC).", "r²SCAN+rVV10 points that relax a cluster, with the search for lower states (first steps chosen on PET-OMat-S v1.0.0, corrected to them), in the DFT code (97 atoms): 3,784 s on 32 vCPUs (Intel Xeon).", "RPBE relaxation of a clean slab, 2 runs (96 atoms): 60 to 536 s each on 16 vCPUs (AMD EPYC).", "RPBE points that relax a cluster, with the search for lower states (first steps chosen on PET-OMat-S v1.0.0, corrected to them), in the DFT code (97 atoms): 740 s on 32 vCPUs (AMD EPYC).", "PBEsol single point of a clean slab, with the search for lower states, in the DFT code (96 atoms): 667 s on 16 vCPUs (AMD EPYC).", "PBEsol states of a free atom in the DFT code (1 atoms): 17 s on 8 vCPUs (AMD EPYC).", "PBEsol relaxation of a bulk metal in the DFT code (1 atoms): 14 s on 8 vCPUs (AMD EPYC).", "r²SCAN+rVV10 single point of a clean slab, with the search for lower states, in the DFT code (96 atoms): 1,490 s on 16 vCPUs (AMD EPYC).", "r²SCAN+rVV10 states of a free atom in the DFT code (1 atoms): 95 s on 8 vCPUs (AMD EPYC).", "r²SCAN+rVV10 relaxation of a bulk metal in the DFT code (1 atoms): 14 s on 8 vCPUs (AMD EPYC).", "RPBE single point of a clean slab, with the search for lower states, in the DFT code (96 atoms): 552 s on 16 vCPUs (AMD EPYC).", "RPBE states of a free atom in the DFT code (1 atoms): 28 s on 8 vCPUs (AMD EPYC).", "RPBE relaxation of a bulk metal in the DFT code (1 atoms): 11 s on 8 vCPUs (AMD EPYC)."]}